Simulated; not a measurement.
{"material": "P-3m1 GeSb₄Te₇(0001) on I-42d CdSnAs₂(110)", "family": "junctions of semiconductors and insulators", "design": {"substrate": "CdSnAs2", "film": "GeSb4Te7", "fit": 1}, "method": "Our DFT code. r²SCAN+rVV10 with PAW at 480 eV and a dipole correction, on two stoichiometric slabs that meet at one interface, in vacuum. A metal's slab is about 12 Å thick, and another's about 18 to 22 Å, or less in the densest crystals. The learned potential PET-MAD, with D3, thins the strained film, relaxes each slab's far face, and searches the placings of a few stored endings. It moves a magnetic metal, and some other magnets, only as a whole, and those thin as a usual metal does. For up to three pairs of endings, DFT then relaxes up to 6 Å on each side of the interface, with the rest of the film rigid, and the same atoms of each slab alone. The values are those of the pair with the highest work of separation less the cost of its two cuts, which is the potential's less what the bare slabs gain in DFT. Band edges are the unstrained bulk crystals' in HSE06, plus spin–orbit shifts from r²SCAN in VASP where an element is as heavy as Cu (in a magnet, only with Se, Br, Te or I). They are lined up by the atoms' potentials in each slab's middle, and followed to the interface along any field there. Where a metal's carriers enter r²SCAN's own bands, they are read just behind the relaxed atoms. The crystals were relaxed once beforehand in VASP's r²SCAN+rVV10, and PET-MAD ranked their faces.", "check_against_measurements": {"summary": "The valence offsets were compared with published measurements on 103 pairs, whatever face was measured, and the conduction offsets on 40, many of them derived from measured gaps. They were 0.91 and 0.93 eV off (root mean square). Half of the valence offsets were within 0.38 eV, but 19 missed by over 1 eV, and the worst by 3.9 eV. Sorted afterwards, those with a face that is said to be made neutral by a partly filled plane, or with a warning of a field, did no better than predicting no change, and those with a gap of over 6 eV were about 1.2 eV off. The work and the dipole are unchecked. About a fifth of the library was added after this comparison: most of its magnets, ordered alloys and semimetals, every crystal of over 24 atoms, and those with Pr, Nd or a noble gas.", "properties": {"valence offset": {"bar": "missed, with a mean error in a change of 0.92 eV, against a bar of 0.35 and 1.76 for predicting no change", "least_change_taken_as_resolved": "0.95 eV"}, "conduction offset": {"bar": "missed, with a mean error in a change of 0.70 eV, against a bar of 0.35 and 1.42 for predicting no change", "least_change_taken_as_resolved": "0.95 eV"}}}, "known_limit": "Our DFT code often warns that a k-mesh, which is shifted off Γ, lacks the crystal's symmetry. For 107 bulk crystals with that warning, the HSE06 gaps were within 0.1 eV of VASP's. Its effect on the slabs is untested.", "no_result": "The band edges of bulk GeSb₄Te₇ couldn't be calculated, so no DFT was run on the interface. The electrons did not reach self-consistency.", "run_times": ["r²SCAN+rVV10 potentials and edges of a bulk crystal in our DFT code, 2 runs (8 to 12 atoms): 7 to 17 s each on 16 vCPUs (AMD EPYC).", "HSE06 band edges of a bulk crystal in our DFT code, 2 runs (8 to 12 atoms): 13 to 36 s each on 16 vCPUs (AMD EPYC).", "structure search with the learned potential PET-MAD and D3 (252 atoms): 361 s on 16 vCPUs (Intel Xeon)."]}